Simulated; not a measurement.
{"property": "how strain changes a point defect's energies", "host": "hexagonal La2O3", "formula": "La2O3", "defect": "N on a site of O", "symbol": "N_O", "method": "Plane-wave PAW DFT, in a supercell of 120 sites with one k-point away from Γ, Gaussian smearing of 0.01 eV and no symmetry, at 0 K and without vibrations, dispersion or spin–orbit coupling. Each charge starts from its own lowest site, structure and spin, which a search of many sites, rebonded shapes and random moves had found in r²SCAN and HSE06, without strain and with an older build. HSE06 relaxed the atoms to 0.005 eV/Å without strain, and to 0.01 at each strain of the series. DD-r²SCAN and r²SCAN each moved the atoms again, without strain. Each method has its own lattice and elastic constants, and its cutoff's middle is 510 eV in HSE06, 570 eV in DD-r²SCAN and 570 eV in r²SCAN. DD-r²SCAN is a dielectric-dependent global hybrid on r²SCAN, whose 22.5% of exact exchange is the inverse of r²SCAN's optical permittivity. Each relaxed cell was searched for lower electronic states, with an open shell's net spin held. A strained one starts from the unstrained structure and magnetic order, so another form may come lower under strain. Dipoles come from the stress less the perfect supercell's, averaged over the defect's own symmetry. Charged formation energies have Kumagai and Oba's correction, with r²SCAN's static permittivity and its slope in the strain. Their dipoles take the band edge's own slope, in place of the program's estimated offset.", "known_error": "Against measurements, and as a share of their mean size, HSE06 missed the volumes of 12 dopants in Si, Ge, GaAs and diamond by 20% on average, the pressure shifts of 16 levels in Si, Ge, GaAs and InP by 19%, and the traceless dipoles of 6 defects in Si and diamond by 26%, with every clear sign right. Most of those levels' shifts are largely the band's own. No other host was checked, and so no oxide or nitride.", "definitions": "Strain and stress are positive in tension. The conventional cell's a lies along x and its b in the plane of x and y, and tensors are listed as xx, yy, zz, yz, xz and xy. The elastic dipole is minus the formation energy's slope in the strain, with the atoms' chemical potentials fixed. The relaxation volume is that energy's slope in the pressure, where 1 Å³ is 6.24 meV/GPa. It's the crystal's change of volume at a fixed number of sites. An atom's listed neighbours are only its nearest, and may leave out bonds that are over about a tenth longer. A charged defect's values depend on where its electrons go, and have the Fermi level tied to the valence band's top unless they name the conduction band. Where a strain splits either edge, dipoles and slopes take its mean, while the series takes the highest valence state and the lowest conduction one. In this host two valleys of the valence band's top are nearly level, so its slope is a blend of theirs. Under biaxial strain the crystal is a film on the named plane with a free face, and under uniaxial stress a bar along the named direction with free sides, both by linear elasticity. The values hold only for the printed form and its copies under the host's symmetry. Any form on an unlike site or along an unlike bond wasn't strained, though it can lie close in energy and have slopes of the other sign.", "notes": ["By the search it can also take the charge +2, +4, +5 and +7, at which it wasn't strained.", "All the methods share a supercell and k-point that needn't have the host's symmetry. Where an unpaired electron has nearly equal orbitals to choose from, that can pick one or turn the dipole."], "host_crystal": {"space_group": "P-3m1", "a_b_c_Å": {"HSE06": [3.919, 3.919, 6.139], "DD-r²SCAN": [3.923, 3.923, 6.111], "r²SCAN": [3.935, 3.935, 6.127]}, "volume_per_atom_Å3": {"HSE06": 16.33, "DD-r²SCAN": 16.29, "r²SCAN": 16.43}, "bulk_modulus_GPa": {"HSE06": 117, "DD-r²SCAN": 121, "r²SCAN": 116}, "elastic_constants_in_HSE06_GPa": {"C11": 215, "C12": 127, "C13": 83, "C14": 35, "C24": -35, "C33": 138, "C44": 63, "C56": 35, "C66": 44}, "band_gap_eV": {"HSE06": 5.28, "DD-r²SCAN": 6.05, "r²SCAN": 4.23}, "gap_under_pressure_meV_per_GPa": {"HSE06": 5.2, "DD-r²SCAN": 3.0, "r²SCAN": 1.8}, "dipole_to_add_per_unit_charge_for_the_conduction_band_in_HSE06_eV": [3.6, 3.6, -1.3, 0.0, 0.0, 0.0]}, "states": [{"charge": 0, "net_spin_μB": 1, "structure_in_HSE06": {"point_group_within_0.04_Å": "-3m", "in_words": "One N has 6 La at 2.75 to 2.76 Å and 6 O at 3.14 Å, and lies on a site of O, which in the perfect crystal has 6 neighbours at a mean 2.73 Å. The largest moments, in μB, are 0.76 on N.", "nearest_atoms_Å": ["N 0.00 0.00 0.00", "La 1.98 1.15 -1.53", "La -1.98 -1.15 1.53", "La 1.98 -1.15 1.53", "La 0.00 2.29 1.53", "La 0.00 -2.29 -1.53", "La -1.98 1.15 -1.53", "O 1.95 -1.13 -2.19", "O 0.00 2.25 -2.19", "O 1.95 1.13 2.19", "O -1.95 -1.13 -2.19", "O 0.00 -2.25 2.19", "O -1.95 1.13 2.19"]}, "Bader_charges_and_volumes_in_HSE06": "N -1.38 e and 17.0 Å³; the perfect host's La +2.13 e and 18.6 Å³; the perfect host's O -1.42 e and 14.8 Å³", "elastic_dipole_eV": {"HSE06": [2.9, 2.9, 2.1, 0.0, 0.0, 0.0], "DD-r²SCAN": [3.1, 3.1, 2.5, 0.0, 0.0, 0.0], "r²SCAN": [2.8, 2.8, 2.2, 0.0, 0.0, 0.0]}, "relaxation_volume_Å3": {"HSE06": 3.3, "DD-r²SCAN": 3.6, "r²SCAN": 3.4}, "slopes_of_the_formation_energy": {"meV_per_%_of_biaxial_strain": {"(0 0 1)": {"HSE06": -31, "DD-r²SCAN": -30, "r²SCAN": -28}}, "meV_per_%_of_strain_under_uniaxial_stress": {"[1 0 0]": {"HSE06": -5, "DD-r²SCAN": -6, "r²SCAN": -5}}}}, {"charge": -1, "net_spin_μB": 0, "structure_in_HSE06": {"point_group_within_0.1_Å": "3m", "in_words": "One N has 4 La at 2.32 to 2.38 Å, and lies on a site of O, which in the perfect crystal has 4 neighbours at a mean 2.38 Å.", "nearest_atoms_Å": ["N 0.00 0.00 0.00", "La 1.94 -1.12 0.62", "La 0.00 2.24 0.62", "La -1.94 -1.12 0.62", "La 0.00 0.00 -2.38"]}, "Bader_charges_and_volumes_in_HSE06": "N -1.75 e and 16.5 Å³", "elastic_dipole_eV": {"HSE06": [4.5, 4.5, 1.1, 0.0, 0.0, 0.0], "DD-r²SCAN": [4.5, 4.5, 0.9, 0.0, 0.0, 0.0], "r²SCAN": [4.7, 4.7, 0.3, 0.0, 0.0, 0.0]}, "relaxation_volume_Å3": {"HSE06": 3.3, "DD-r²SCAN": 3.0, "r²SCAN": 2.6}, "relaxation_volume_with_the_Fermi_level_at_the_conduction_band_Å3": {"HSE06": 2.5, "DD-r²SCAN": 2.5, "r²SCAN": 2.4}, "slopes_of_the_formation_energy": {"meV_per_%_of_biaxial_strain": {"(0 0 1)": {"HSE06": -76, "DD-r²SCAN": -79, "r²SCAN": -91}}, "meV_per_%_of_strain_under_uniaxial_stress": {"[1 0 0]": {"HSE06": -13, "DD-r²SCAN": -15, "r²SCAN": -17}}}}], "levels": [{"transition": "(0/-1)", "notes": ["These charges' lowest forms are different centres, on unlike sites. So this level and its shifts hold only if the defect can move from one to the other."], "above_the_valence_band_eV": {"HSE06": 2.32, "DD-r²SCAN": 2.9, "r²SCAN": 1.58}, "growth_of_its_distance_from_the_valence_band_meV_per_GPa": {"HSE06": 0, "DD-r²SCAN": -4, "r²SCAN": -5}, "growth_of_its_distance_from_the_conduction_band_meV_per_GPa": {"HSE06": 5, "DD-r²SCAN": 7, "r²SCAN": 6}}], "agreement_of_the_methods": "Each of the defect's volumes and slopes has 3 methods. Of the 8 that aren't close to zero, they differ on the sign of 1 (the shift of (0/-1) from the valence band), and their range is a median 18% of the largest size. They differ on the order of the charges' volumes.", "series_in_HSE06": {"hydrostatic_pressure": {"volume_change_%": [-1.5, 0.0, 1.5], "pressure_GPa": [1.81, 0.0, -1.7], "band_gap_eV": [5.284, 5.28, 5.272], "charge_0": {"change_in_formation_energy_meV": [37, 0, -35], "mean_distance_from_N_to_its_6_nearest_La_Å": [2.738, 2.755, 2.772]}, "charge_-1": {"change_in_formation_energy_meV": [32, 0, -37], "mean_distance_from_N_to_its_4_nearest_La_Å": [2.327, 2.335, 2.342]}, "(0/-1)_between_different_centres_above_the_valence_band_eV": [2.313, 2.317, 2.316]}, "biaxial_strain_on_(0 0 1)": {"strain_%": [-2.0, -1.0, 0.0, 1.0, 2.0], "stress_GPa": [-5.24, -2.52, 0.0, 2.3, 4.39], "volume_change_per_unit_strain": 0.79, "band_gap_eV": [5.377, 5.353, 5.28, 5.163, 5.05], "rise_of_the_valence_top_beyond_its_mean_slope_meV": [62, 15, 0, 29, 56], "charge_0": {"change_in_formation_energy_meV": [60, 31, 0, -32, -64], "mean_distance_from_N_to_its_6_nearest_La_Å": [2.736, 2.746, 2.755, 2.763, 2.772]}, "charge_-1": {"change_in_formation_energy_meV": [90, 62, 0, -106, -212], "mean_distance_from_N_to_its_4_nearest_La_Å": [2.318, 2.326, 2.335, 2.343, 2.353]}, "(0/-1)_between_different_centres_above_the_valence_band_eV": [2.347, 2.348, 2.317, 2.243, 2.17]}, "uniaxial_stress_along_[1 0 0]": {"strain_%": [-1.0, 0.0, 1.0], "stress_GPa": [-0.83, 0.0, 0.81], "volume_change_per_unit_strain": 0.13, "band_gap_eV": [5.257, 5.28, 5.249], "rise_of_the_valence_top_beyond_its_mean_slope_meV": [35, 0, 14], "charge_0": {"change_in_formation_energy_meV": [8, 0, -3], "mean_distance_from_N_to_its_6_nearest_La_Å": [2.753, 2.755, 2.756]}, "charge_-1": {"change_in_formation_energy_meV": [-23, 0, -27], "mean_distance_from_N_to_its_4_nearest_La_Å": [2.333, 2.335, 2.336]}, "(0/-1)_between_different_centres_above_the_valence_band_eV": [2.287, 2.317, 2.294]}}, "run_times": ["HSE06 relaxation and search for lower states of the perfect supercell, in the DFT code (120 atoms): 48 s on one H200.", "HSE06 relaxation and search for lower states, in the DFT code, 2 runs (120 atoms): 35 to 57 s each on one H200.", "HSE06 relaxations and searches for lower states under strain of the perfect supercell, in the DFT code, 3 runs (120 atoms): 49 to 87 s each on one H200.", "HSE06 relaxations and searches for lower states under strain, in the DFT code, 2 runs (120 atoms): 204 to 312 s each on one H200.", "DD-r²SCAN relaxation and search for lower states of the perfect supercell, in the DFT code (120 atoms): 39 s on one H200.", "DD-r²SCAN relaxation and search for lower states, in the DFT code (120 atoms): 71 s on one H100.", "DD-r²SCAN relaxation and search for lower states, in the DFT code (120 atoms): 44 s on one H200.", "r²SCAN relaxation and search for lower states of the perfect supercell, in the DFT code (120 atoms): 177 s on 8 vCPUs (AMD EPYC).", "r²SCAN relaxation and search for lower states, in the DFT code, 2 runs (120 atoms): 248 to 593 s each on 8 vCPUs (AMD EPYC)."]}